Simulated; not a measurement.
{"subject": "Segregation of P to the Σ7 (21-30)[0001] symmetric tilt boundary of Ru (hcp)", "series": ["Guests at the Σ7 (21-30)[0001] symmetric tilt boundary of Ru (hcp), in which the guest changes", "P at the grain boundaries of Ru (hcp), in which the boundary changes", "P at the Σ7 (21-30)[0001] symmetric tilt boundary of hcp metals, in which the host changes"], "method": "Plane-wave PAW r²SCAN, at a cutoff of 450 eV, with no spin–orbit coupling, zero-point energy or entropy. The periodic cell has 108 sites and one guest for every 0.61 nm² of the boundary, 8.3 Å from its images. Its size is fixed, and its second boundary, whose atoms are held, is 12.2 Å away. The learned potential PET-MAD proposed forms at the boundary from 80 starts. r²SCAN relaxed 7 of those forms, mostly the likeliest to be lowest. The perfect crystal, in a cell of 96 sites, was searched likewise. The starts had the guest both on sites and in holes, and an atom that it replaces goes to the perfect crystal. A guest beside a vacancy wasn't tried, and a large one may lie lower there. Relaxations ran to 0.015 eV/Å, looser than the program's default, on 6 k-points with a Gaussian smearing of 0.25 eV. Each energy is a single point on 39 k-points, at a smearing of 0.15 eV, with a search for lower electronic states, extrapolated to no smearing. In those the program solves a few k-points and interpolates to the rest, which isn't its default, and the search's trials take a coarser mesh. The other cells' meshes are about as dense. The other methods are such single points on r²SCAN's lowest structures, scaled to their own volume of Ru: PBEsol (360 eV, lengths × 0.9954) and RPBE (360 eV, lengths × 1.0116). Neighbours are an element's atoms up to 1.25 times as far as its nearest. A segregation energy is a form's energy less that of the guest's lowest form in the perfect crystal, so a negative one means that the boundary binds it. Whether the guest would dissolve or precipitate isn't tested.", "known_errors": "In our tests on 14 cases in metals, twice the area moved the lowest segregation energy by 0.04 eV on average (6% of the mean size, and at most 0.20 eV), and the change in the work of separation by 0.05 eV on average (5% of the mean size, and at most 0.39 eV). Harder searches on other potentials found a form over 0.05 eV lower, in the bulk or at the boundary, in none of 40 random cases, and on the faces in 1 of 40.", "lab_check": "This sort missed its lab check, of segregation energies in metals. Differences between guests' enthalpies in one metal were off by 0.43 eV, or 139% of their measured size. The median of three of our higher-energy boundaries stood for a polycrystal. Ours is the lowest site's energy at 0 K, while a measurement is made hot, and averages over many sites.", "clean_boundary": {"method": "r²SCAN", "crystal": "hcp", "sigma": 7, "disorientation_deg": 21.79, "energy_J_m2": 1.841, "excess_volume_A": 0.29, "work_of_separation_J_m2": 5.22, "roomiest_hole_radius_A": 2.02, "roomiest_hole_radius_in_the_bulk_A": 1.89, "repeat_in_coincidence_cells": 1, "found_by": "A search of 1,330 trials on interatomic potentials, ranked by the learned PET-MAD, varied the grains' slide, the boundary's number of atoms and its repeat, at the crystal's composition. r²SCAN relaxed the lowest candidates, and this is the lowest of those that ended soundly, or the simplest that ties with it."}, "in_the_perfect_crystal": [{"form": "in place of Ru", "r²SCAN": {"site_without_the_guest": {"neighbours": "12 Ru at a mean 2.67 Å", "Voronoi_volume_A3": 13.5}, "guest_to_neighbours_A": {"Ru": [2.63, 2.63, 2.63, 2.63, 2.64, 2.64, 2.71, 2.71, 2.72, 2.72, 2.73, 2.73]}, "guest_Voronoi_volume_A3": 13.5, "largest_move_of_the_host_A": 0.02, "guest_Bader_charge_e": -0.37}}], "at_the_boundary": [{"form": "in place of Ru, 0.6 Å from the plane", "such_places_per_nm2": 3.28, "r²SCAN": {"site_without_the_guest": {"neighbours": "9 Ru at a mean 2.61 Å", "Voronoi_volume_A3": 14.0}, "guest_off_that_site_A": 0.31, "guest_to_neighbours_A": {"Ru": [2.3, 2.38, 2.46, 2.5, 2.52, 2.53, 2.62, 2.62, 2.69]}, "guest_Voronoi_volume_A3": 12.9, "largest_move_of_the_host_A": 0.26, "guest_Bader_charge_e": -0.31, "segregation_energy_eV": -2.17}}, {"form": "in place of Ru, 1.8 Å from the plane (the tightest site)", "such_places_per_nm2": 3.28, "r²SCAN": {"site_without_the_guest": {"neighbours": "11 Ru at a mean 2.64 Å", "Voronoi_volume_A3": 13.3}, "guest_to_neighbours_A": {"Ru": [2.3, 2.39, 2.46, 2.46, 2.51, 2.51, 2.65, 2.65, 2.78]}, "guest_Voronoi_volume_A3": 12.9, "largest_move_of_the_host_A": 0.77, "guest_Bader_charge_e": -0.3, "segregation_energy_eV": -2.09}}, {"form": "interstitial, 1.9 Å from the plane", "such_places_per_nm2": 3.28, "r²SCAN": {"nearest_site_of_the_clean_cell_A": 1.0, "guest_to_neighbours_A": {"Ru": [2.16, 2.22, 2.34, 2.34, 2.43, 2.65, 2.67]}, "guest_Voronoi_volume_A3": 11.9, "largest_move_of_the_host_A": 1.18, "guest_Bader_charge_e": -0.18, "segregation_energy_eV": -1.65}}, {"form": "interstitial, 0.7 Å from the plane", "such_places_per_nm2": 6.56, "r²SCAN": {"nearest_site_of_the_clean_cell_A": 1.78, "guest_to_neighbours_A": {"Ru": [2.16, 2.23, 2.3, 2.35, 2.36, 2.63, 2.7]}, "guest_Voronoi_volume_A3": 11.8, "largest_move_of_the_host_A": 0.4, "guest_Bader_charge_e": -0.16, "segregation_energy_eV": -1.62}}, {"form": "interstitial, 0.6 Å from the plane", "such_places_per_nm2": 6.56, "r²SCAN": {"nearest_site_of_the_clean_cell_A": 1.45, "guest_to_neighbours_A": {"Ru": [2.19, 2.2, 2.21, 2.41, 2.42]}, "guest_Voronoi_volume_A3": 12.9, "largest_move_of_the_host_A": 0.93, "guest_Bader_charge_e": -0.05, "segregation_energy_eV": -1.51}}, {"form": "in place of Ru, 1.1 Å from the plane", "such_places_per_nm2": 3.28, "r²SCAN": {"site_without_the_guest": {"neighbours": "9 Ru at a mean 2.69 Å", "Voronoi_volume_A3": 15.2}, "guest_off_that_site_A": 0.5, "guest_to_neighbours_A": {"Ru": [2.23, 2.32, 2.4, 2.4, 2.59, 2.65, 2.65, 2.65]}, "guest_Voronoi_volume_A3": 13.2, "largest_move_of_the_host_A": 0.67, "guest_Bader_charge_e": -0.21, "segregation_energy_eV": -1.4}}, {"form": "in place of Ru, 1.6 Å from the plane (the roomiest site)", "such_places_per_nm2": 3.28, "r²SCAN": {"site_without_the_guest": {"neighbours": "13 Ru at a mean 2.87 Å", "Voronoi_volume_A3": 16.5}, "guest_off_that_site_A": 0.66, "guest_to_neighbours_A": {"Ru": [2.37, 2.51, 2.51, 2.51, 2.54, 2.61, 2.61, 2.61]}, "guest_Voronoi_volume_A3": 15.6, "largest_move_of_the_host_A": 0.17, "guest_Bader_charge_e": -0.31, "segregation_energy_eV": -0.76}}], "lowest_form": {"segregation_energy_eV": {"r²SCAN": -2.17, "PBEsol": -2.19, "RPBE": -2.04}, "agreement": "The methods agree on the sign. In r²SCAN, PBEsol and RPBE the boundary binds the guest. They span 0.15 eV, or 7% of the largest."}, "cohesion": {"method": "The cell is parted at the weakest cut that was found for the clean boundary (others may be as weak) by 13 Å of vacuum, with a dipole correction, and relaxed. The change in the work of separation is the guest's energy on the faces less that in its lowest form at the boundary (Rice and Wang's measure), so a positive one strengthens it and a negative one embrittles it. This is ideal brittle parting, with no plasticity, and it matters only as far as the guest gathers there. r²SCAN relaxed 4 of the potential's forms on the faces. Some places that would also draw an added Ru atom out of the perfect crystal aren't counted for an added guest.", "lab_check": "This sort passed its lab check, of the sign of a guest's effect on cohesion in metals. Most of those measurements are loose, and the size of the change is unchecked.", "doubts": ["Some of these results are doubtful; see the notes after them."], "with_the_guest_in_its_lowest_form_on_or_just_under_either_face": {"form": "added, 0.6 Å beyond the outermost plane of a face", "r²SCAN": {"guest_to_neighbours_A": {"Ru": [2.36, 2.4, 2.42, 2.42, 2.93]}, "largest_move_of_the_host_A": 0.09, "guest_Bader_charge_e": -0.41, "change_in_work_function_eV": 0.31, "segregation_energy_eV": -3.25}, "change_in_work_of_separation_eV_per_guest": {"r²SCAN": -1.08, "PBEsol": -1.02, "RPBE": -1.12}, "at_this_coverage": {"r²SCAN": {"J_m2": -0.28, "percent_of_the_clean_work": -5.4}}, "agreement": "The methods agree on the sign. In r²SCAN, PBEsol and RPBE it lowers the work of separation of the boundary. They span 0.10 eV, or 9% of the largest."}, "with_the_guest_left_where_that_cut_finds_it": {"form": "1.2 Å beyond the outermost plane of a face, with one Ru site left empty on the other face", "r²SCAN": {"site_without_the_guest": {"neighbours": "5 Ru at a mean 2.57 Å"}, "guest_to_neighbours_A": {"Ru": [2.34, 2.38, 2.41, 2.41]}, "largest_move_of_the_host_A": 0.16, "guest_Bader_charge_e": -0.34, "change_in_work_function_eV": 0.42, "segregation_energy_eV": -3.21}, "change_in_work_of_separation_eV_per_guest": {"r²SCAN": -1.03, "PBEsol": -0.94, "RPBE": -1.03}, "at_this_coverage": {"r²SCAN": {"J_m2": -0.27, "percent_of_the_clean_work": -5.2}}, "agreement": "The methods agree on the sign. In r²SCAN, PBEsol and RPBE it lowers the work of this parting, which isn't the easiest. They span 0.09 eV, or 9% of the largest."}, "notes_on_the_results": {"doubts": ["In r²SCAN, PBEsol and RPBE, on the faces, the cell without the guest is magnetic, which may be an artefact."]}}, "structure": {"about": "The lowest form at the boundary, relaxed in r²SCAN, in Å, from the guest outwards. The boundary is normal to z.", "cell": [[4.262, 7.154, 0.0], [-4.262, 7.154, 0.0], [0.0, 0.0, 24.483]], "atoms": "P 0.00 0.00 0.00; Ru 0.00 0.36 2.27; Ru 0.00 0.62 -2.29; Ru 0.00 -2.07 -1.33; Ru 0.00 2.50 -0.11; Ru 2.16 -0.46 -1.22; Ru -2.16 -0.46 -1.22; Ru 2.17 -0.74 1.26; Ru -2.17 -0.74 1.26; Ru 0.00 -2.34 1.33; Ru 2.19 1.88 1.73; Ru -2.19 1.88 1.73; Ru 2.14 2.10 -1.89; Ru -2.14 2.10 -1.89; Ru 2.16 -3.09 -0.02; Ru -2.16 -3.09 -0.02; Ru 0.00 2.83 3.05; Ru 0.00 -1.47 -4.02; Ru 2.13 -2.51 -2.82; Ru -2.14 -2.50 -2.82; Ru 2.12 0.08 -3.81; Ru -2.12 0.08 -3.81; Ru 2.11 -0.23 3.82; Ru 0.00 -1.77 4.00; Ru -2.12 -0.23 3.82; Ru 0.00 3.12 -3.09; Ru 0.00 -4.50 -0.22; Ru 2.13 -2.82 2.81; Ru -2.13 -2.82 2.81; Ru 0.00 0.77 4.96; Ru 0.00 4.84 1.35; Ru 0.00 1.09 -4.95; Ru 0.00 -4.03 -3.08; Ru 0.00 5.08 -1.32; Ru 0.00 -4.31 3.07; Ru 2.13 2.29 4.55; Ru -2.13 2.29 4.55; Ru 2.13 2.61 -4.56; Ru -2.13 2.61 -4.56; Ru 2.13 -1.98 -5.49; Ru -2.13 -1.98 -5.49; Ru 2.12 -2.30 5.49; Ru -2.13 -2.30 5.49; Ru 0.00 3.30 5.75; Ru 0.00 5.38 4.03; Ru 0.00 -3.52 -5.74; Ru 0.00 -0.95 -6.71; Ru 0.00 3.63 -5.74; Ru 2.13 0.25 6.45; Ru -2.13 0.26 6.45; Ru 2.13 0.59 -6.45; Ru -2.13 0.59 -6.45; Ru 0.00 -1.28 6.70; Ru 0.00 -6.89 0.09; Ru 0.00 -3.84 5.74; Ru 0.00 5.70 -4.04; Ru 0.00 -6.57 -2.40; Ru 0.00 -6.85 2.49; Ru 0.00 1.26 7.62; Ru 0.00 1.61 -7.64; Ru 0.00 -6.06 -4.98; Ru 2.13 2.79 7.23; Ru -2.13 2.79 7.23; Ru 0.00 -6.38 5.00; Ru 2.13 3.13 -7.21; Ru -2.13 3.13 -7.21; Ru 2.13 -1.45 -8.19; Ru -2.13 -1.45 -8.19; Ru 2.13 -1.82 8.17; Ru -2.13 -1.82 8.17; Ru 0.00 -3.00 -8.37; Ru 0.00 5.87 6.71; Ru 0.00 -3.34 8.39; Ru 0.00 6.20 -6.71; Ru 0.00 3.81 8.39; Ru 0.00 4.16 -8.37; Ru 2.13 0.72 9.12; Ru -2.13 0.72 9.12; Ru 0.00 -0.41 -9.42; Ru 0.00 -0.81 9.40; Ru 0.00 -5.54 -7.65; Ru 2.13 1.08 -9.15; Ru -2.13 1.08 -9.15; Ru 0.00 -5.89 7.64; Ru 0.00 1.76 10.28; Ru 2.13 -3.52 -9.73; Ru -2.13 -3.52 -9.73; Ru 2.13 3.28 9.83; Ru -2.13 3.28 9.83; Ru 0.00 2.08 -10.52; Ru 2.13 -0.90 -10.91; Ru -2.13 -0.90 -10.91; Ru 2.13 -1.30 10.89; Ru -2.13 -1.30 10.89; Ru 0.00 -2.50 -10.95; Ru 0.00 6.35 9.40; Ru 0.00 -2.88 11.01; Ru 0.00 6.75 -9.43; Ru 0.00 -5.39 10.28; Ru 0.00 -5.08 -10.52; Ru 0.00 4.27 11.01; Ru 0.00 4.66 -10.95; Ru 2.13 1.24 11.92; Ru -2.13 1.24 11.92; Ru 0.00 -0.22 12.17; Ru 2.13 -3.55 -12.11; Ru -2.13 -3.55 -12.11; Ru 0.00 6.93 12.17"}, "run_times": ["relaxations with the learned potential PET-MAD, which propose the guest's sites, 3 runs (96 to 108 atoms): 162 to 382 s each on 16 vCPUs (AMD EPYC).", "r²SCAN relaxation, 16 runs (96 to 109 atoms): 79 to 623 s each on 8 vCPUs (AMD EPYC).", "r²SCAN single point, with a search for lower electronic states, in the DFT code, 2 runs (96 atoms): 659 to 805 s each on 8 vCPUs (AMD EPYC).", "PBEsol stresses of the perfect crystal, for its lattice, in the DFT code (2 atoms): 13 s on 16 vCPUs (AMD EPYC).", "PBEsol single point, with a search for lower electronic states, in the DFT code, 4 runs (96 to 108 atoms): 295 to 519 s each on 8 vCPUs (AMD EPYC).", "RPBE stresses of the perfect crystal, for its lattice, in the DFT code (2 atoms): 13 s on 16 vCPUs (AMD EPYC).", "RPBE single point, with a search for lower electronic states, in the DFT code, 4 runs (96 to 108 atoms): 255 to 641 s each on 8 vCPUs (AMD EPYC).", "r²SCAN single point, with a search for lower electronic states, in the DFT code, 11 runs (108 to 109 atoms): 35 to 135 s each on one H200.", "r²SCAN relaxation, in which at least one calculation stopped for want of memory: 272 s on 8 vCPUs (AMD EPYC).", "r²SCAN relaxation (108 atoms): 410 s on 16 vCPUs (AMD EPYC).", "r²SCAN relaxation, 4 runs (108 to 109 atoms): 24 to 43 s each on one H200.", "r²SCAN relaxation (109 atoms): 25 s on one H100.", "PBEsol single point, with a search for lower electronic states, in the DFT code, 3 runs (108 to 109 atoms): 41 to 59 s each on one H200.", "RPBE single point, with a search for lower electronic states, in the DFT code, 3 runs (108 to 109 atoms): 41 to 53 s each on one H200."]}